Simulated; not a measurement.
{"material": "Pm-3m HoMg(100) on Pnma SrV₂O₆(001)", "family": "metals on semiconductors and insulators", "design": {"substrate": "SrV2O6", "film": "HoMg", "fit": 1}, "method": "One abrupt interface between two stoichiometric slabs in vacuum, at 0 K, with the film strained to the substrate. Indices are on the axes of each space group's standard setting. Each crystal was relaxed beforehand in r²SCAN+rVV10 in VASP. The learned potential PET-MAD ranked its faces and endings, and with D3 chose the arrangement, and but for magnetic metals and some other magnets set the film's thinning and inner displacements and each slab's far face, which DFT holds as they are. r²SCAN+rVV10 in our DFT code (PAW, 480 eV, dipole correction) relaxed up to 6 Å on each side of the interface, and the same atoms of each slab alone, for up to three pairs of endings. The values are those of the pair with the highest work of separation less the cost of its two cuts, which is the potential's less what the bare slabs gain in DFT. Band edges are those of the unstrained bulk crystals in HSE06, plus any spin–orbit shift from r²SCAN in VASP, lined up by the atoms' potentials in each slab's middle, and followed to the interface along any field there.", "check_against_measurements": {"summary": "The barriers were compared with published measurements on 249 pairs, whatever face was measured and with a pair's two barriers related by its measured gap, and were 0.45 eV off for electrons and 0.53 for holes (root mean square), with the largest misses on wide gaps. Their differences between two substrates under one metal beat predicting none, though for electrons only narrowly without the gaps of over 5 eV, but those between two metals on one substrate didn't: they were 0.44 eV off against 0.38, though 70% of those measured at 0.2 eV or more had the right sign. The works were compared with those of 62 pairs, mostly from liquid drops on ceramics or glass and then raised by 28% (the median by which the solid metals' calculated surface energies exceed their liquids' measured surface tensions), and were 0.76 J/m² too high on average, most of all on nitrides, SiC and diamond, and their differences were worse than predicting none (1.04 against 0.54 J/m²). The dipole is unchecked. Where two metals' barriers were calculated to differ by 0.65 eV or more, the measured difference was typically a third of that, so a ranking of metals is the calculation's, and may not hold in real contacts. The 25 electron barriers that were calculated at 0.6 eV or less, with 1.5 eV or more for holes, were 0.5 eV too low on average. About a fifth of the library was added after this comparison: most of its magnets, ordered alloys and semimetals, every crystal of over 24 atoms, and those with Pr, Nd or a noble gas. Eleven electron barriers with those metals, seven of them Cr's, were then 0.77 eV off, or 0.43 without Cr on BN, which was 2.2 eV too low. Three more were stopped unfinished.", "properties": {"electron barrier": {"bar": "missed, with an error in a change of substrate of 0.63 eV, against a bar of 0.40 and 1.31 for predicting no change", "least_change_taken_as_resolved": "0.65 eV"}, "hole barrier": {"bar": "missed, with an error in a change of substrate of 0.80 eV, against a bar of 0.40 and 1.71 for predicting no change", "least_change_taken_as_resolved": "0.8 eV"}}, "failed": {"a barrier's change between two metals on one substrate": "an error of 0.44 eV, against a bar of 0.40 and 0.38 for predicting no change", "work of separation": "an error in a change of 1.04 J/m², against a bar of 0.45 and 0.54 for predicting no change"}}, "known_limit": "Against measurements of liquid metals on crystals with a gap, this method's works of separation did worse than predicting no change. They are those of ideal, clean faces, and can be many times the measured ones, above all on diamond, SiC and nitrides. Where our DFT code holds a lanthanide's 4f shell in the core, it uses pslibrary's PAW files with an added f projector. That projector was set by agreement with VASP, so a repeat in VASP isn't wholly independent.", "warnings": ["The 4f electrons of Ho are held in the core, as for a trivalent atom, by pslibrary's PAW files with an added f projector that was set by agreement with VASP.", "Only those faces of SrV₂O₆ that have small cells were tried, so it may have one of lower energy.", "Nothing tests how far the two crystals would react in time, or whether this interface could be grown. Other faces, endings or oxygen contents can give very different values."], "caution": "Some of these results are doubtful; see the notes after them.", "substrate": {"formula": "SrV2O6", "space_group": "Pnma", "lattice_lengths_A": [9.663, 3.646, 12.536], "face": "(001)", "cells_in_the_ending": 1, "outer_planes_before_relaxing": "O, VO₂ at 0.7 Å, SrVO at 1.2 Å, O at 2.4 Å", "on_the_relaxed_bare_face": "each element's outermost atom lies at a depth of 0.0 Å for O, 0.7 Å for V and 1.2 Å for Sr", "hse06_gap_eV": 4.21, "r2scan_rvv10_gap_without_spin_orbit_coupling_eV": 2.97, "spin_orbit_coupling_included": true, "bare_ionisation_energy_eV": 8.21, "bare_electron_affinity_eV": 4.01}, "film": {"formula": "HoMg", "space_group": "Pm-3m", "lattice_lengths_A": [3.764, 3.764, 3.764], "face": "(100)", "cells_in_the_ending": 1, "outer_planes_before_relaxing": "Ho, Mg at 1.9 Å", "on_the_relaxed_bare_face": "each element's outermost atom lies at a depth of 0.0 Å for Ho and 1.8 Å for Mg", "note": "The lattice lengths are the unstrained crystal's, and the bare levels the strained film's.", "bare_work_function_eV": 3.02}, "fit": "5 cells of HoMg(100) on 2 of SrV₂O₆(001), with [010] along [010], in 70.5 Å² and 148 atoms; the film is strained by +2.7% and −3.1% in the plane and +0.4% along its normal", "values": {"electron_barrier_eV": 0.55, "hole_barrier_eV": 3.65, "work_of_separation_J_per_m2": 2.77, "shortest_distance_across_A": 2.1, "interface_dipole_eV": -1.54}, "standard_errors": {"electron_barrier_eV": 0.2, "hole_barrier_eV": 0.2, "interface_dipole_eV": 0.2}, "definitions": {"electron_barrier_eV": "The substrate's conduction edge less the Fermi level.", "hole_barrier_eV": "The Fermi level less the substrate's valence edge.", "work_of_separation_J_per_m2": "The energy to part the interface into two relaxed slabs, with the film still strained.", "shortest_distance_across_A": "The shortest distance between an atom of the substrate and one of the film.", "interface_dipole_eV": "How far joining raises the film's levels against the substrate's, from where a common vacuum level puts them.", "standard_errors": "Rough allowances for tied endings, a field in a slab, charge in r²SCAN's bands or a semimetal's gap on the k-mesh. They aren't statistical, and leave out the method's own error."}, "search": ["the learned potential PET-MAD, with D3's dispersion, relaxed 32 placings of 2 pairs of endings, and has a work of separation of 2.73 J/m² for this one", "SrV₂O₆ ends, before relaxing and in one cell of its face, in O, VO₂ at 0.7 Å, SrVO at 1.2 Å, O at 2.4 Å", "HoMg ends, before relaxing and in one cell of its face, in Ho, Mg at 1.9 Å", "the potential has no spin, and was given Y in place of Ho"], "other_endings": ["in the same DFT with HoMg ending in Mg, Ho at 1.9 Å, which ranks 1.08 J/m² behind: electron barrier 0.55 eV, hole barrier 3.65 eV, dipole −1.00 eV and work of separation 1.71 J/m², with a bare work function of 3.55 eV for HoMg and Mg–O nearest across (its joined cell's furthest atom, of O, moved 1.77 Å; less sure, for charge in r²SCAN's own bands and a rearranged joined cell)"], "bonding": "shortest distance across 2.10 Å (Ho–O, the film's atom first); contacts within 1.17 times their covalent radii and 0.7 Å of both atoms' shortest: Ho–O 18.5 per nm² at 2.10–2.57 Å, Ho–V 1.4 per nm² at 2.73 Å", "structure": {"cell_A": [[3.646, 0.0, 0.0], [0.0, 19.326, 0.0], [0.0, 0.0, 48.0]], "symbols": "O O V O O Sr V O O O O V Sr O O V O O O O V O O Sr V O O O O V Sr O O V O O O O V O O Sr V O O O O V Sr O O V O O O O V O O Sr V O O O O V Sr O O V O O O O V O O Sr V O O O O V Sr O O V O O O O V O O Sr V O O O O V Sr O O V O O Mg Ho Mg Ho Mg Ho Mg Ho Mg Ho Mg Ho Mg Ho Mg Ho Mg Ho Mg Ho Mg Ho Mg Ho Mg Ho Mg Ho Mg Ho Mg Ho Mg Ho Mg Ho Mg Ho Mg Ho", "substrate_atoms": 108, "positions_from_the_learned_potential_A": [[0.91, 5.76, 7.35], [2.73, 7.85, 7.75], [0.91, 7.25, 8.06], [0.91, 9.38, 8.08], [2.74, 1.72, 8.12], [0.91, 3.5, 8.54], [2.74, 0.06, 8.5], [0.91, 6.96, 9.65], [2.74, 4.53, 10.01], [2.74, 9.49, 10.13], [0.91, 2.12, 10.55], [2.73, 4.86, 11.62], [0.91, 8.42, 11.66], [2.74, 6.51, 11.86], [0.91, 4.52, 12.09], [0.91, 2.48, 12.12], [2.74, 2.96, 12.41], [0.91, 1.0, 12.93], [2.73, 8.67, 13.49], [0.91, 6.71, 14.03], [2.73, 7.19, 14.32], [2.73, 5.14, 14.32], [0.91, 3.15, 14.54], [2.73, 1.27, 14.73], [0.91, 4.8, 14.79], [2.73, 7.56, 15.9], [0.91, 0.26, 16.27], [0.91, 5.1, 16.41], [2.73, 2.73, 16.79], [0.91, 9.63, 17.89], [2.73, 6.1, 17.96], [0.91, 7.98, 18.15], [2.73, 0.31, 18.36], [2.73, 2.36, 18.36], [0.91, 1.88, 18.65], [2.73, 3.83, 19.2], [0.91, 5.83, 19.75], [2.73, 7.76, 20.41], [0.91, 7.24, 20.63], [0.91, 9.28, 20.86], [2.73, 1.73, 20.82], [0.91, 3.56, 21.0], [2.73, 0.08, 20.99], [0.91, 6.7, 22.18], [2.74, 4.56, 22.75], [2.73, 9.27, 22.95], [0.91, 2.15, 23.22], [2.74, 4.56, 24.39], [0.91, 8.02, 24.05], [2.74, 6.42, 25.47], [0.92, 4.49, 25.25], [0.92, 2.59, 24.77], [2.74, 2.81, 25.53], [0.92, 0.78, 25.72], [0.91, 15.42, 7.35], [2.73, 17.51, 7.75], [0.91, 16.92, 8.06], [0.91, 19.04, 8.08], [2.74, 11.39, 8.12], [0.91, 13.17, 8.54], [2.74, 9.72, 8.5], [0.91, 16.62, 9.65], [2.74, 14.19, 10.01], [2.74, 19.15, 10.13], [0.91, 11.78, 10.55], [2.73, 14.53, 11.62], [0.91, 18.08, 11.66], [2.74, 16.17, 11.86], [0.91, 14.19, 12.09], [0.91, 12.14, 12.12], [2.74, 12.62, 12.41], [0.91, 10.66, 12.93], [2.73, 18.33, 13.49], [0.91, 16.37, 14.03], [2.73, 16.86, 14.32], [2.73, 14.81, 14.32], [0.91, 12.81, 14.54], [2.73, 10.93, 14.73], [0.91, 14.46, 14.79], [2.73, 17.23, 15.9], [0.91, 9.93, 16.27], [0.91, 14.76, 16.41], [2.73, 12.4, 16.79], [0.91, 19.3, 17.89], [2.73, 15.76, 17.96], [0.91, 17.64, 18.15], [2.73, 9.98, 18.36], [2.73, 12.02, 18.36], [0.91, 11.54, 18.65], [2.73, 13.5, 19.2], [0.91, 15.49, 19.75], [2.73, 17.47, 20.25], [0.91, 16.99, 20.51], [0.91, 19.07, 20.56], [2.73, 11.27, 21.06], [0.91, 13.24, 20.95], [2.73, 9.64, 21.29], [0.91, 16.67, 22.1], [2.74, 14.48, 22.3], [2.73, 19.11, 22.62], [0.91, 12.31, 23.32], [2.73, 14.93, 23.89], [0.91, 18.14, 23.97], [2.74, 16.77, 24.96], [0.91, 15.04, 24.4], [0.92, 13.16, 24.68], [2.74, 13.71, 25.54], [0.92, 11.75, 26.0], [0.92, 17.82, 40.65], [2.74, 0.43, 38.67], [0.92, 17.82, 36.74], [2.74, 0.43, 34.84], [0.92, 17.82, 32.95], [2.73, 0.42, 30.94], [0.92, 17.79, 28.91], [2.74, 0.84, 26.88], [0.92, 13.96, 40.65], [2.74, 15.89, 38.67], [0.92, 13.96, 36.74], [2.74, 15.89, 34.84], [0.92, 13.96, 32.95], [2.74, 15.94, 31.03], [0.92, 14.04, 29.12], [2.74, 15.77, 26.77], [0.92, 10.09, 40.65], [2.74, 12.03, 38.67], [0.92, 10.09, 36.74], [2.74, 12.03, 34.84], [0.92, 10.09, 32.95], [2.74, 12.01, 30.98], [0.92, 9.88, 29.14], [2.74, 11.89, 27.05], [0.92, 6.23, 40.65], [2.74, 8.16, 38.67], [0.92, 6.23, 36.74], [2.74, 8.16, 34.84], [0.92, 6.23, 32.95], [2.74, 8.15, 31.14], [0.91, 6.22, 29.3], [2.74, 7.76, 27.19], [0.92, 2.36, 40.65], [2.74, 4.3, 38.67], [0.92, 2.36, 36.74], [2.74, 4.3, 34.84], [0.92, 2.36, 32.95], [2.74, 4.29, 31.14], [0.91, 2.53, 29.16], [2.73, 4.53, 27.14]], "relaxed_positions_A": [[0.91, 5.76, 7.35], [2.73, 7.85, 7.75], [0.91, 7.25, 8.06], [0.91, 9.38, 8.08], [2.74, 1.72, 8.12], [0.91, 3.5, 8.54], [2.74, 0.06, 8.5], [0.91, 6.96, 9.65], [2.74, 4.53, 10.01], [2.74, 9.49, 10.13], [0.91, 2.12, 10.55], [2.73, 4.86, 11.62], [0.91, 8.42, 11.66], [2.74, 6.51, 11.86], [0.91, 4.52, 12.09], [0.91, 2.48, 12.12], [2.74, 2.96, 12.41], [0.91, 1.0, 12.93], [2.73, 8.67, 13.49], [0.91, 6.71, 14.03], [2.73, 7.19, 14.32], [2.73, 5.14, 14.32], [0.91, 3.15, 14.54], [2.73, 1.27, 14.73], [0.91, 4.8, 14.79], [2.73, 7.56, 15.9], [0.91, 0.26, 16.27], [0.91, 5.1, 16.41], [2.73, 2.73, 16.79], [0.91, 9.63, 17.89], [2.73, 6.1, 17.96], [0.91, 7.98, 18.15], [2.73, 0.31, 18.36], [2.73, 2.36, 18.36], [0.91, 1.88, 18.65], [2.73, 3.83, 19.2], [0.91, 5.83, 19.75], [2.73, 7.75, 20.41], [0.91, 7.25, 20.65], [0.91, 9.28, 20.81], [2.73, 1.73, 20.8], [0.91, 3.59, 21.06], [2.73, 0.08, 21.0], [0.91, 6.72, 22.2], [2.73, 4.53, 22.72], [2.73, 9.26, 22.93], [0.91, 2.19, 23.21], [2.74, 4.62, 24.39], [0.91, 8.08, 24.08], [2.74, 6.45, 25.47], [0.91, 4.52, 25.3], [0.91, 2.65, 24.76], [2.74, 2.88, 25.5], [0.91, 0.85, 25.67], [0.91, 15.42, 7.35], [2.73, 17.51, 7.75], [0.91, 16.92, 8.06], [0.91, 19.04, 8.08], [2.74, 11.39, 8.12], [0.91, 13.17, 8.54], [2.74, 9.72, 8.5], [0.91, 16.62, 9.65], [2.74, 14.19, 10.01], [2.74, 19.15, 10.13], [0.91, 11.78, 10.55], [2.73, 14.53, 11.62], [0.91, 18.08, 11.66], [2.74, 16.17, 11.86], [0.91, 14.19, 12.09], [0.91, 12.14, 12.12], [2.74, 12.62, 12.41], [0.91, 10.66, 12.93], [2.73, 18.33, 13.49], [0.91, 16.37, 14.03], [2.73, 16.86, 14.32], [2.73, 14.81, 14.32], [0.91, 12.81, 14.54], [2.73, 10.93, 14.73], [0.91, 14.46, 14.79], [2.73, 17.23, 15.9], [0.91, 9.93, 16.27], [0.91, 14.76, 16.41], [2.73, 12.4, 16.79], [0.91, 19.3, 17.89], [2.73, 15.76, 17.96], [0.91, 17.64, 18.15], [2.73, 9.98, 18.36], [2.73, 12.02, 18.36], [0.91, 11.54, 18.65], [2.73, 13.5, 19.2], [0.91, 15.49, 19.75], [2.73, 17.46, 20.27], [0.91, 16.98, 20.54], [0.91, 19.05, 20.55], [2.73, 11.28, 20.98], [0.91, 13.22, 20.98], [2.73, 9.64, 21.27], [0.91, 16.66, 22.13], [2.73, 14.46, 22.28], [2.73, 19.12, 22.63], [0.91, 12.26, 23.29], [2.73, 14.91, 23.87], [0.91, 18.16, 24.03], [2.73, 16.7, 24.8], [0.91, 14.98, 24.47], [0.92, 13.09, 24.67], [2.74, 13.63, 25.45], [0.92, 11.69, 25.97], [0.91, 17.81, 40.49], [2.74, 0.42, 38.51], [0.92, 17.81, 36.58], [2.74, 0.42, 34.68], [0.91, 17.82, 32.79], [2.74, 0.38, 30.83], [0.91, 17.77, 28.75], [2.74, 0.94, 26.82], [0.91, 13.95, 40.49], [2.74, 15.88, 38.51], [0.92, 13.95, 36.58], [2.74, 15.88, 34.68], [0.91, 13.95, 32.79], [2.74, 15.93, 30.94], [0.92, 14.03, 29.0], [2.74, 15.7, 26.66], [0.91, 10.08, 40.49], [2.74, 12.02, 38.51], [0.92, 10.08, 36.58], [2.74, 12.02, 34.68], [0.91, 10.08, 32.79], [2.74, 12.01, 30.86], [0.91, 9.88, 29.06], [2.74, 11.88, 26.99], [0.91, 6.22, 40.49], [2.74, 8.15, 38.51], [0.92, 6.22, 36.58], [2.74, 8.15, 34.68], [0.91, 6.22, 32.79], [2.74, 8.13, 31.05], [0.91, 6.15, 29.3], [2.74, 7.7, 27.22], [0.91, 2.35, 40.49], [2.74, 4.29, 38.51], [0.92, 2.35, 36.58], [2.74, 4.29, 34.68], [0.91, 2.35, 32.79], [2.74, 4.3, 31.08], [0.91, 2.54, 29.13], [2.74, 4.52, 27.11]], "largest_force_eV_per_A": 0.062}, "notes_on_the_results": {"warnings": ["The Fermi level has reached r²SCAN's own conduction band, whose carriers hold it back, so the barriers are less sure. The edges are read just behind the relaxed atoms."]}, "run_times": ["structure search with the learned potential PET-MAD and D3 (148 atoms): 350 s on 16 vCPUs (AMD EPYC).", "r²SCAN+rVV10 potentials and edges of a bulk crystal in our DFT code (36 atoms): 26 s on 16 vCPUs (Intel Xeon).", "HSE06 band edges of a bulk crystal in our DFT code (36 atoms): 17 s on 60 vCPUs (AMD EPYC).", "r²SCAN+rVV10 relaxation of a slab in our DFT code, 5 runs (40 to 148 atoms): 31 to 2,331 s each on 16 vCPUs (AMD EPYC, Intel Xeon).", "r²SCAN+rVV10 single point of a slab in our DFT code, 5 runs (40 to 148 atoms): 20 to 455 s each on 16 vCPUs (AMD EPYC, Intel Xeon)."]}